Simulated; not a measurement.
{"formula": "RbK2Cu3Sb2", "space_group": "R-3m", "property": "band gap", "method": {"name": "HSE06, without phonons or spin–orbit coupling, but for the values that name the coupling", "program": "dft", "known_error": "In our tests on 80 compounds of Cu or Ag, HSE06 missed the measured gap by 0.35 eV on average, and was usually too narrow."}, "notes": ["The change that spin–orbit coupling makes to the gap is from HSE06 made self-consistent with it.", "Coordinates of k are in the reciprocal axes of the conventional cell."], "structure": {"cell": {"a": 5.981, "c": 21.735}, "sites": [["Rb", "3a", 0, 0, 0], ["K", "6c", 0, 0, 0.4157], ["Cu", "9d", 0.5, 0, 0.5], ["Sb", "6c", 0, 0, 0.2505]], "relaxed_in": "r²SCAN+rVV10", "starting_structure": "a guess, made by putting other elements into a known structure and scaling its cell"}, "values": {"band_gap_eV": 1.81, "gap_type": "direct", "valence_top_at": "zone-boundary point k = (0, 0.5, 1)", "conduction_bottom_at": "zone-boundary point k = (0, 0.5, 1)", "least_direct_gap_eV": 1.81, "band_gap_with_spin_orbit_eV": 1.8, "least_direct_gap_with_spin_orbit_eV": 1.8}, "ground_state": {"method": "r²SCAN+rVV10", "program": "dft", "energy_above_hull_meV_per_atom": 77, "band_gap_eV": 1.33, "band_gap_with_spin_orbit_eV": 1.29, "magnetic_order": "none"}, "notes_on_the_results": {"notes": ["The conduction bands are as low at the zone-boundary point k = (0, 0, 1.5), to within 0.01 eV."]}, "run_times": {"this_property": ["HSE06 single point with band energies, 2 runs (8 atoms): 41 s (25 k-points, bands at 2 k-points) and 46 s (108 k-points, bands at 3 k-points) on 16 vCPUs (Intel Xeon).", "HSE06+SOC single point with band energies (8 atoms, 25 k-points, bands at 2 k-points): 3.0 min on 16 vCPUs (Intel Xeon).", "Together these used 71 vCPU-minutes."]}}